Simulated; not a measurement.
{"series": "Adsorption of Sn(NMe2)4 on monoclinic HfO₂(-111)", "what_changes": "how the surface is ended", "about": "These values are gathered from the members' own records, and the series may have further members that aren't given here. A pair of members is compared in the methods that have both. The methods disagree on it if two put it in opposite orders, each by more than any stated margin, and it's otherwise too close to tell if one is within that margin. Signs are counted likewise. A percentage is null where the mean size is within the margin. Agreement between methods doesn't show that they're right.", "quantities": [{"quantity": "adsorption energy, in eV", "methods_and_checks": ["Plane-wave PAW DFT, with one adsorbate in a periodic slab's cell. A learned potential proposed the poses, r²SCAN+rVV10 relaxed the best, and the other functionals took its lowest structure, which they relaxed again on metals and left as it was elsewhere, so another form may be lower in them. Each value is for the lowest structure found in which the adsorbate stays whole, counted from the clean slab and the free adsorbate, and is negative for binding. A member that reacted in every start, or in effect in its lowest structure, is missing. Reactions weren't searched for and no barrier was calculated, so a member with no remark on a lower product may be only metastable too. Members can also differ in their cell, as each one's coverage shows, and unlike surfaces in their slab's thickness and in how fully they're ended."], "members": [{"member": "bare monoclinic HfO₂(-111)", "note": "0.8 per nm²; N bonded to the surface's Hf at 2.28 Å; its class is unchecked against measurements", "r²SCAN+rVV10": -3.48, "rev-vdW-DF2": -2.78, "RPBE-D3": -2.68, "HSE06-D3": -3.51, "ωB97M-V": -3.61}, {"member": "chlorinated monoclinic HfO₂(-111), with 2.3 terminal Cl and 6.9 bridging Cl per nm²", "note": "0.8 per nm²; no bond to the surface; its class is unchecked against measurements", "r²SCAN+rVV10": -0.69, "rev-vdW-DF2": -0.61, "RPBE-D3": -0.68, "HSE06-D3": -0.87, "ωB97M-V": -0.79}, {"member": "fluorinated monoclinic HfO₂(-111), with 18.3 F per nm²", "note": "0.8 per nm²; N bonded to the surface's Hf at 2.26 Å, with 2 Hf–O and 5 Hf–F bonds of the slab opened; counted from a metastable form of the clean slab; its class is unchecked against measurements", "r²SCAN+rVV10": -2.39, "rev-vdW-DF2": -2.38, "RPBE-D3": -2.69, "HSE06-D3": -2.62, "ωB97M-V": -2.44}, {"member": "hydroxylated monoclinic HfO₂(-111), with 2.3 terminal OH and 2.3 bridging OH per nm²", "note": "0.8 per nm²; N bonded to the surface's Hf at 2.38 Å; the search also met a lower product of a reaction, at -2.81 eV in r²SCAN+rVV10; its class is unchecked against measurements", "r²SCAN+rVV10": -2.4, "rev-vdW-DF2": -1.77, "RPBE-D3": -1.81, "HSE06-D3": -2.33, "ωB97M-V": -2.5}, {"member": "hydroxylated monoclinic HfO₂(-111), with 2.3 terminal OH, 2.3 bridging OH and 2.3 H₂O per nm²", "note": "0.8 per nm²; N bonded to the surface's Hf at 2.37 Å, hydrogen-bonded, with 1 Hf–O bond of the slab opened; the search also met a lower product of a reaction, at -2.80 eV in r²SCAN+rVV10; its class is unchecked against measurements", "r²SCAN+rVV10": -1.61, "rev-vdW-DF2": -1.04, "RPBE-D3": -1.08, "HSE06-D3": -1.49, "ωB97M-V": -1.63}], "agreement": {"margin": 0.05, "all methods": {"on_each_member's_sign": {"agree": 5, "disagree": 0}, "on_each_pair's_order": {"agree": 8, "disagree": 1, "too_close_to_tell": 1}}, "rev-vdW-DF2 against r²SCAN+rVV10": {"on_each_member's_sign": {"agree": 5, "disagree": 0}, "on_each_pair's_order": {"agree": 9, "disagree": 0, "too_close_to_tell": 1}, "mean_difference": 0.398, "mean_absolute_difference_as_percent_of_the_mean_size": 18.8, "mean_absolute_difference_in_changes_between_members_as_percent_of_their_mean_size": 30.3}, "RPBE-D3 against r²SCAN+rVV10": {"on_each_member's_sign": {"agree": 5, "disagree": 0}, "on_each_pair's_order": {"agree": 8, "disagree": 0, "too_close_to_tell": 2}, "mean_difference": 0.326, "mean_absolute_difference_as_percent_of_the_mean_size": 21.1, "mean_absolute_difference_in_changes_between_members_as_percent_of_their_mean_size": 43.6}, "HSE06-D3 against r²SCAN+rVV10": {"on_each_member's_sign": {"agree": 5, "disagree": 0}, "on_each_pair's_order": {"agree": 9, "disagree": 0, "too_close_to_tell": 1}, "mean_difference": -0.05, "mean_absolute_difference_as_percent_of_the_mean_size": 6.0, "mean_absolute_difference_in_changes_between_members_as_percent_of_their_mean_size": 14.9}, "ωB97M-V against r²SCAN+rVV10": {"on_each_member's_sign": {"agree": 5, "disagree": 0}, "on_each_pair's_order": {"agree": 9, "disagree": 0, "too_close_to_tell": 1}, "mean_difference": -0.08, "mean_absolute_difference_as_percent_of_the_mean_size": 3.8, "mean_absolute_difference_in_changes_between_members_as_percent_of_their_mean_size": 4.2}}}]}